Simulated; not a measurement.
{"capacitor": "A film of polar (Pca2₁) Hf₀.₅Zr₀.₅O₂ (001), 8 cation planes thick, at the polar bulk's lattice, between W(110) electrodes, polarised upwards, with one added H atom in the top electrode", "model": "It's a periodic stack at 0 K, which starts as one domain with abrupt, coherent interfaces, though the search may move their outermost anions. One slab of the electrode joins the film's top to the next image's bottom, which shorts the capacitor. The cell's area is 79.2 Å², each plane has 6 of the film's cations, and the electrodes are strained onto it. The alloy is one ordered arrangement, with the same composition in every layer, so its gap can differ from a random alloy's. Unless a change is named, the film starts stoichiometric, with each face ending in half of a plane of O, one for each outermost cation. Polarisation is counted from the cubic fluorite's, with every O kept between its two planes of cations.", "method": "Plane-wave PAW DFT in VASP 6.6.1 at 520 eV, with 2 irreducible k-points, Gaussian smearing of 0.15 eV and no spin. For each face the learned potential PET-MAD proposed structures, from a basin-hopping search of the registry and the outermost atoms' places, at one orientation of the electrode. Where it found several low ones, they were ranked by three DFT steps each, in a film of 6 cation planes whose middle was held as in the bulk. The whole stack's atoms and its third cell vector were then relaxed in r²SCAN+rVV10, with PET-MAD proposing the steps. Every other method is a single point on that structure. In that relaxed stack PET-MAD tried 24 places for the atom. After three DFT steps its best starts had 0.00 eV and 0.09 eV over the one that was relaxed in r²SCAN+rVV10, as a neutral cell. The defect repeats every 79 Å² (1.3×10¹⁴ cm⁻²), with its nearest image 5.2 Å away. A defect can trade electrons with the electrodes, and a charged one is then a sheet of charge, which can cost more than a dilute one would. The H comes from H₂ at 0 K, with no zero-point energy or correction of the molecule's binding. Where atoms took each other's sites, the defect is given where it ended. The bands' shifts are those of the electrostatic potential at the cations. A barrier is the distance from the Fermi level to the film's band edge, extrapolated to its outermost cations along the straight line of the electrostatic potential at its middle's atoms, whose slope is the field. In a polar (001) fluorite that line is fitted with a tail from each face, which falls to 31% a plane, so its field is the one that the middle would have without the faces' distortions. r²SCAN+rVV10's edges are those of a crystal that repeats the film's middle, on a Γ-centred mesh and without spin–orbit coupling. A layer's offset is null where it lacks a fifth or more of the bulk's anions.", "known_errors": "These energies have no measured values to be checked against. Faces of nearly the same energy can have very different barriers, and the search can miss a lower one. Between HfO₂, Hf₀.₅Zr₀.₅O₂ and ZrO₂ on one electrode, beyond the usual shift between those films, 30% of the barriers differed by over 0.25 eV (14% of their mean), and the worst by 2.5 eV, which can reverse the change on switching. So such a difference may come from the face that was found, and not from the film or electrode.", "numerical_checks": "The relaxation took 4 DFT points, and left a largest force of 0.026 eV/Å. A single point with spin ended with no moment over 0.05 µB.", "the_film's_bulk": {"lattice": "stress-free", "atoms_in_its_cell": 12, "that_cell's_r²SCAN+rVV10_edges_A": [5.245, 5.035, 5.057], "angles_deg": [90.0, 90.0, 90.0], "gaps_eV": {"r²SCAN+rVV10": 4.59, "PBEsol": 4.03, "LDA": 3.97, "RPBE": 4.14, "TASK": 5.33, "HSE06": 5.75}, "the_polar_phase's_r²SCAN+rVV10_polarisation_across_the_film_uC_per_cm2": 54.7, "its_PBEsol_optical_permittivity": 5.22}, "the_electrodes": {"crystal": "bcc W", "face": "W(110)", "r²SCAN+rVV10_bulk_a_b_c_A": [3.153, 3.153, 3.153], "principal_strains_to_fit_the_film_percent": [2.1, 0.3], "atomic_planes": 5, "atoms_in_its_first_plane": {"W": 11}}, "energy_to_make_it_eV": {"r²SCAN+rVV10": 0.4, "PBEsol": 0.3, "LDA": 0.14, "RPBE": 0.71, "the_methods_agree_in_sign": "yes", "PBEsol_on_a_finer_k-mesh": 0.27}, "without_the_defect": {"outcome": "It stays polar, with 107% of the bulk's polarisation across its middle.", "r²SCAN+rVV10_barriers_at_the_bottom_and_top_eV": {"for_electrons": [1.56, 2.04], "for_holes": [3.06, 2.58]}, "r²SCAN+rVV10_upward_field_MV_per_cm": 2.7}, "r²SCAN+rVV10_surroundings": {"the_moved_or_added_atom": {"height_above_the_bottom_cation_plane_A": 21.1, "its_nearest_atoms_A": "W 1.88; W 1.89; W 1.90; W 1.91; W 2.79; W 2.87; W 2.91; W 2.91", "Bader_charge_e": -0.48, "depth_past_the_electrode's_first_plane_of_metal_A": 0.96}, "electrons_that_the_electrode's_own_atoms_gain_at_the_bottom_and_top_by_Bader": [-0.01, -0.46], "cation_planes_from_the_bottom": {"height_A": [0.0, 2.5, 5.03, 7.56, 10.08, 12.6, 15.11, 17.6], "cations'_offset_above_their_layer's_anions_A": [null, 0.29, 0.31, 0.31, 0.31, 0.32, 0.32, null], "that_offset_in_the_bulk_A": [0.29, 0.29, 0.29, 0.29, 0.29, 0.29, 0.29, 0.29], "states_at_the_Fermi_level_per_eV_and_cation": [0.097, 0.0051, 0.00027, 2.1e-05, 4.7e-05, 0.00055, 0.0075, 0.19], "cations'_mean_Bader_charge_e": [2.45, 2.67, 2.67, 2.67, 2.67, 2.67, 2.66, 2.29], "that_offset_without_the_defect_A": [null, 0.29, 0.31, 0.31, 0.31, 0.32, 0.32, null], "the_defect's_shift_of_the_bands_against_the_Fermi_level_eV": [0.0, 0.0, 0.01, 0.02, 0.02, 0.01, 0.0, -0.01]}}, "r²SCAN+rVV10_structure": {"formula": "O96Hf24Zr24W55H1", "cell_A": [[5.245, 0.0, 0.0], [0.005, 15.105, 0.0], [-0.36, 3.626, 31.76]], "only_these_atoms_are_printed": "those within 4.5 Å of the defect", "atoms_x_y_z_A": "Hf 0.03 7.54 17.54; Zr 2.71 4.94 17.59; O 0.76 5.69 17.99; O 3.35 6.83 18.01; W 0.66 5.30 19.96; W 3.26 6.90 20.02; W 1.32 2.66 20.17; W 3.65 4.00 20.19; W 0.26 8.20 20.32; W 2.60 9.54 20.33; H 1.92 6.09 21.10; W 2.16 4.70 22.35; W 5.03 3.34 22.35; W 4.55 6.08 22.36; W 2.62 1.95 22.38; W 1.20 10.27 22.39; W 4.06 8.86 22.39; W 1.68 7.46 22.40; W 3.11 6.77 24.55; W 0.72 5.39 24.56; W 3.58 4.02 24.57; W 0.24 8.17 24.57"}, "run_times": ["r²SCAN+rVV10 relaxation of the film's bulk crystal in VASP (12 atoms): 974 s on 32 vCPUs (AMD EPYC).", "r²SCAN+rVV10, PBEsol, LDA, RPBE, TASK band edges of the film's bulk crystal in VASP (12 atoms): 110 s on 32 vCPUs (AMD EPYC).", "HSE06 band edges of the film's bulk crystal in VASP (12 atoms): 2,856 s on 32 vCPUs (AMD EPYC).", "r²SCAN+rVV10 Berry phases and PBEsol optical permittivity of the film's bulk crystal in VASP (12 atoms): 1,084 s on 32 vCPUs (AMD EPYC).", "r²SCAN+rVV10 relaxation of an electrode's bulk crystal in VASP (2 atoms): 181 s on 16 vCPUs (AMD EPYC).", "r²SCAN+rVV10 relaxation and single points of a molecule in VASP (2 atoms): 117 s on 16 vCPUs (AMD EPYC).", "search for an interface's structure with the learned potential PET-MAD, 2 runs (127 atoms): 578 to 656 s each on 32 vCPUs (Intel Xeon).", "first relaxation of a capacitor with the learned potential PET-MAD, 8 runs (163 to 199 atoms): 20 to 67 s each on 8 vCPUs (AMD EPYC).", "r²SCAN+rVV10 relaxation of a capacitor in VASP, with steps from PET-MAD, 10 runs (163 to 200 atoms): 1,349 to 3,618 s each on 32 vCPUs (AMD EPYC, Intel Xeon).", "search for a defect's site with the learned potential PET-MAD (199 atoms): 183 s on 32 vCPUs (AMD EPYC).", "r²SCAN+rVV10 single point of a capacitor in VASP, with Bader charges by critic2, 2 runs (199 to 200 atoms): 1,149 to 2,313 s each on 32 vCPUs (AMD EPYC, Intel Xeon).", "PBEsol, LDA, RPBE single points of a capacitor in VASP, 2 runs (199 to 200 atoms): 1,621 to 1,743 s each on 32 vCPUs (AMD EPYC).", "PBEsol single point of a capacitor in VASP, 2 runs (199 to 200 atoms): 1,120 to 2,415 s each on 32 vCPUs (AMD EPYC, Intel Xeon).", "r²SCAN+rVV10 single point of a capacitor with spin in VASP, 2 runs (199 to 200 atoms): 2,469 to 3,448 s each on 32 vCPUs (AMD EPYC).", "tighter r²SCAN+rVV10 single point of a capacitor with spin in VASP (199 atoms): 4,264 s on 32 vCPUs (AMD EPYC).", "TASK single point of a capacitor in VASP (199 atoms): 2,053 s on 32 vCPUs (AMD EPYC).", "r²SCAN+rVV10 band edges and Berry phase of a crystal that repeats the film's middle in VASP (12 atoms): 81 s on 32 vCPUs (AMD EPYC)."]}